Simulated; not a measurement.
{"series": "Adsorption of C2H6 on hydroxylated HfO₂", "what_changes": "its form and face", "about": "These values are gathered from the members' own records, and the series may have further members that aren't given here. A pair of members is compared in the methods that have both. The methods disagree on it if two put it in opposite orders, each by more than any stated margin, and it's otherwise too close to tell if one is within that margin. Signs are counted likewise. A percentage is null where the mean size is within the margin. Agreement between methods doesn't show that they're right.", "quantities": [{"quantity": "adsorption energy, in eV", "methods_and_checks": ["Plane-wave PAW DFT, with one adsorbate in a periodic slab's cell. A learned potential proposed the poses, r²SCAN+rVV10 relaxed the best, and the other functionals took its lowest structure, which they relaxed again on metals and left as it was elsewhere, so another form may be lower in them. Each value is for the lowest structure found in which the adsorbate stays whole, counted from the clean slab and the free adsorbate, and is negative for binding. A member that reacted in every start, or in effect in its lowest structure, is missing. Reactions weren't searched for and no barrier was calculated, so a member with no remark on a lower product may be only metastable too. Members can also differ in their cell, as each one's coverage shows, and unlike surfaces in their slab's thickness and in how fully they're ended."], "members": [{"member": "hydroxylated monoclinic HfO₂(-111), with 2.3 terminal OH and 2.3 bridging OH per nm²", "note": "0.8 per nm²; H partly bonded to the surface's Hf at 2.58 Å; its class is unchecked against measurements", "r²SCAN+rVV10": -0.39, "rev-vdW-DF2": -0.28, "RPBE-D3": -0.3, "HSE06-D3": -0.42, "ωB97M-V": -0.41}, {"member": "hydroxylated monoclinic HfO₂(001), with 7.6 bridging OH per nm²", "note": "0.9 per nm²; no bond to the surface; its class is unchecked against measurements", "r²SCAN+rVV10": -0.34, "rev-vdW-DF2": -0.25, "RPBE-D3": -0.32, "HSE06-D3": -0.35, "ωB97M-V": -0.36}, {"member": "amorphous HfO₂ with 6.7 OH per nm²", "note": "0.8 per nm²; no bond to the surface, reaching below the outermost atoms; its class is unchecked against measurements", "r²SCAN+rVV10": -0.46, "rev-vdW-DF2": -0.38, "RPBE-D3": -0.53, "HSE06-D3": -0.52, "ωB97M-V": -0.5}], "agreement": {"margin": 0.05, "all methods": {"on_each_member's_sign": {"agree": 3, "disagree": 0}, "on_each_pair's_order": {"agree": 2, "disagree": 0, "too_close_to_tell": 1}}, "rev-vdW-DF2 against r²SCAN+rVV10": {"on_each_member's_sign": {"agree": 3, "disagree": 0}, "on_each_pair's_order": {"agree": 2, "disagree": 0, "too_close_to_tell": 1}, "mean_difference": 0.0933, "mean_absolute_difference_as_percent_of_the_mean_size": 23.5, "mean_absolute_difference_in_changes_between_members_as_percent_of_their_mean_size": 25.0}, "RPBE-D3 against r²SCAN+rVV10": {"on_each_member's_sign": {"agree": 3, "disagree": 0}, "on_each_pair's_order": {"agree": 2, "disagree": 0, "too_close_to_tell": 1}, "mean_difference": 0.0133, "mean_absolute_difference_as_percent_of_the_mean_size": 15.1, "mean_absolute_difference_in_changes_between_members_as_percent_of_their_mean_size": 133.3}, "HSE06-D3 against r²SCAN+rVV10": {"on_each_member's_sign": {"agree": 3, "disagree": 0}, "on_each_pair's_order": {"agree": 2, "disagree": 0, "too_close_to_tell": 1}, "mean_difference": -0.0333, "mean_absolute_difference_as_percent_of_the_mean_size": 8.4, "mean_absolute_difference_in_changes_between_members_as_percent_of_their_mean_size": 41.7}, "ωB97M-V against r²SCAN+rVV10": {"on_each_member's_sign": {"agree": 3, "disagree": 0}, "on_each_pair's_order": {"agree": 2, "disagree": 0, "too_close_to_tell": 1}, "mean_difference": -0.0267, "mean_absolute_difference_as_percent_of_the_mean_size": 6.7, "mean_absolute_difference_in_changes_between_members_as_percent_of_their_mean_size": 16.7}}}]}